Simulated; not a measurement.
{"material": "Ia-3 Gd₂O₃(110) on Ia-3 Y₂O₃(110)", "family": "junctions of semiconductors and insulators", "design": {"substrate": "Y2O3", "film": "Gd2O3", "fit": 1}, "method": "One abrupt interface between two stoichiometric slabs in vacuum, at 0 K, with the film strained to the substrate. Indices are on the axes of each space group's standard setting. Each crystal was relaxed beforehand in r²SCAN+rVV10 in VASP. The learned potential PET-MAD ranked its faces and endings, and with D3 chose the arrangement, and but for magnetic metals and some other magnets set the film's thinning and inner displacements and each slab's far face, which DFT holds as they are. r²SCAN+rVV10 in our DFT code (PAW, 480 eV, dipole correction) relaxed up to 6 Å on each side of the interface, and the same atoms of each slab alone, for up to three pairs of endings. The values are those of the pair with the highest work of separation less the cost of its two cuts, which is the potential's less what the bare slabs gain in DFT. Band edges are those of the unstrained bulk crystals in HSE06, plus any spin–orbit shift from r²SCAN in VASP, lined up by the atoms' potentials in each slab's middle, and followed to the interface along any field there.", "check_against_measurements": {"summary": "The valence offsets were compared with published measurements on 103 pairs, whatever face was measured, and the conduction offsets on 40, many of them derived from measured gaps. They were 0.91 and 0.93 eV off (root mean square). Half of the valence offsets were within 0.38 eV, but 19 missed by over 1 eV, and the worst by 3.9 eV. Sorted afterwards, those with a face that is said to be made neutral by a partly filled plane, or with a warning of a field, did no better than predicting no change, and those with a gap of over 6 eV were about 1.2 eV off. The work and the dipole are unchecked. About a fifth of the library was added after this comparison: most of its magnets, ordered alloys and semimetals, every crystal of over 24 atoms, and those with Pr, Nd or a noble gas.", "properties": {"valence offset": {"bar": "missed, with a mean error in a change of 0.92 eV, against a bar of 0.35 and 1.76 for predicting no change", "least_change_taken_as_resolved": "0.95 eV"}, "conduction offset": {"bar": "missed, with a mean error in a change of 0.70 eV, against a bar of 0.35 and 1.42 for predicting no change", "least_change_taken_as_resolved": "0.95 eV"}}}, "known_limit": "Where our DFT code holds a lanthanide's 4f shell in the core, it uses pslibrary's PAW files with an added f projector. That projector was set by agreement with VASP, so a repeat in VASP isn't wholly independent.", "warnings": ["The 4f electrons of Gd are held in the core, as for a trivalent atom, by pslibrary's PAW files with an added f projector that was set by agreement with VASP.", "Only those faces of Y₂O₃ that have small cells were tried, so it may have one of lower energy.", "Only those faces of Gd₂O₃ that have small cells were tried, so it may have one of lower energy.", "Nothing tests how far the two crystals would react in time, or whether this interface could be grown. Other faces, endings or oxygen contents can give very different values."], "substrate": {"formula": "Y2O3", "space_group": "Ia-3", "lattice_lengths_A": [10.585, 10.585, 10.585], "face": "(110)", "cells_in_the_ending": 1, "outer_planes_before_relaxing": "YO₃, Y₃O₂ at 0.4 Å, O at 0.6 Å, Y₃O₃ at 2.1 Å", "on_the_relaxed_bare_face": "each element's outermost atom lies at a depth of 0.0 Å for O and 0.2 Å for Y", "hse06_gap_eV": 5.68, "r2scan_rvv10_gap_without_spin_orbit_coupling_eV": 4.61, "spin_orbit_coupling_included": true, "bare_ionisation_energy_eV": 6.1, "bare_electron_affinity_eV": 0.42}, "film": {"formula": "Gd2O3", "space_group": "Ia-3", "lattice_lengths_A": [10.717, 10.717, 10.717], "face": "(110)", "cells_in_the_ending": 1, "outer_planes_before_relaxing": "Gd₃O₃, GdO₃ at 0.4 Å, GdO₃ at 1.9 Å, Gd₃O₂ at 2.2 Å", "on_the_relaxed_bare_face": "each element's outermost atom lies at a depth of 0.0 Å for O and 0.0 Å for Gd", "note": "The lattice lengths are the unstrained crystal's, and the bare levels the strained film's.", "hse06_gap_eV": 5.39, "r2scan_rvv10_gap_without_spin_orbit_coupling_eV": 4.34, "spin_orbit_coupling_included": true, "bare_ionisation_energy_eV": 5.66, "bare_electron_affinity_eV": 0.27}, "fit": "1 cell of Gd₂O₃(110) on 1 of Y₂O₃(110), with [1-1-1] along [1-1-1], in 79.2 Å² and 200 atoms; the film is strained by −1.2% and −1.2% in the plane and +1.1% along its normal", "values": {"valence_offset_eV": 0.19, "conduction_offset_eV": -0.09, "work_of_separation_J_per_m2": 3.05, "shortest_distance_across_A": 2.25, "interface_dipole_eV": -0.24, "alignment": "between types I and II, as the two conduction edges are nearly level"}, "standard_errors": {"work_of_separation_J_per_m2": 0.01, "valence_offset_eV": 0.01, "conduction_offset_eV": 0.01, "interface_dipole_eV": 0.19}, "definitions": {"valence_offset_eV": "The film's valence edge less the substrate's.", "conduction_offset_eV": "The film's conduction edge less the substrate's.", "work_of_separation_J_per_m2": "The energy to part the interface into two relaxed slabs, with the film still strained.", "shortest_distance_across_A": "The shortest distance between an atom of the substrate and one of the film.", "interface_dipole_eV": "How far joining raises the film's levels against the substrate's, from where a common vacuum level puts them.", "standard_errors": "Rough allowances for tied endings, a field in a slab, charge in r²SCAN's bands or a semimetal's gap on the k-mesh. They aren't statistical, and leave out the method's own error."}, "search": ["the learned potential PET-MAD, with D3's dispersion, relaxed 128 placings of 4 pairs of endings, and has a work of separation of 3.11 J/m² for this one", "Y₂O₃ ends, before relaxing and in one cell of its face, in YO₃, Y₃O₂ at 0.4 Å, O at 0.6 Å, Y₃O₃ at 2.1 Å", "Gd₂O₃ ends, before relaxing and in one cell of its face, in Gd₃O₃, GdO₃ at 0.4 Å, GdO₃ at 1.9 Å, Gd₃O₂ at 2.2 Å", "the potential has no spin, and was given Y in place of Gd"], "other_endings": ["in the same DFT with Y₂O₃ ending in Y₃O₃, YO₃ at 0.4 Å, YO₃ at 1.9 Å, Y₃O₂ at 2.2 Å and Gd₂O₃ ending in GdO₃, Gd₃O₂ at 0.4 Å, O at 0.6 Å, Gd₃O₃ at 2.1 Å, which ranks 0.02 J/m² behind: valence offset +0.17 eV, conduction offset −0.12 eV, dipole +0.13 eV and work of separation 3.03 J/m², with a bare ionisation energy of 5.92 eV for Y₂O₃, a bare ionisation energy of 5.88 eV for Gd₂O₃ and O–Y nearest across (its joined cell's furthest atom, of O, moved 0.03 Å)", "in the same DFT with Gd₂O₃ ending in GdO₃, Gd₃O₂ at 0.4 Å, O at 0.6 Å, Gd₃O₃ at 2.1 Å, which ranks 0.30 J/m² behind: valence offset +0.10 eV, conduction offset −0.19 eV, dipole −0.11 eV and work of separation 2.75 J/m², with a bare ionisation energy of 5.88 eV for Gd₂O₃ and O–Y nearest across (its joined cell's furthest atom, of O, moved 0.28 Å)", "another pair of endings ties with the first, in this ranking or in the potential's alone, so its values could have come first"], "bonding": "shortest distance across 2.25 Å (O–Y, the film's atom first); contacts within 1.17 times their covalent radii and 0.7 Å of both atoms' shortest: O–Y 7.6 per nm² at 2.25–2.33 Å, Gd–O 7.6 per nm² at 2.26–2.37 Å", "structure": {"cell_A": [[9.167, 0.0, 0.0], [-3.056, 8.643, 0.0], [0.0, 0.0, 50.4]], "symbols": "Y O O O Y Y O O O Y O Y O O Y Y O O Y O Y O O O Y Y O O O Y O Y O O Y Y O O Y O Y O O O Y Y O O O Y O Y O O Y Y O O Y O Y O O O Y Y O O O Y O Y O O Y Y O O Y O Y O O O Y Y O O O Y O Y O O Y Y O O Y O O Gd O O Gd Gd O O Gd O Gd O O O Gd Gd O O O Gd O Gd O O Gd Gd O O Gd O Gd O O O Gd Gd O O O Gd O Gd O O Gd Gd O O Gd O Gd O O O Gd Gd O O O Gd O Gd O O Gd Gd O O Gd O Gd O O O Gd Gd O O O Gd O Gd O O Gd Gd O O Gd O Gd O O O Gd Gd O O O Gd", "substrate_atoms": 100, "positions_from_the_learned_potential_A": [[1.74, 5.12, 7.22], [5.42, 8.01, 7.19], [5.15, 0.82, 7.18], [3.93, 5.14, 7.26], [4.38, 2.93, 7.43], [-1.75, 7.26, 7.44], [6.49, 3.27, 7.57], [2.05, 3.07, 7.51], [-0.43, 5.52, 7.39], [7.31, 1.18, 7.6], [-0.76, 8.55, 8.8], [4.39, 6.61, 8.8], [2.04, 6.4, 8.93], [-0.49, 2.27, 9.09], [-1.5, 4.28, 9.05], [1.5, 8.62, 9.12], [6.6, 6.33, 9.21], [4.02, 2.17, 9.45], [1.69, 2.01, 9.41], [6.79, 0.09, 9.46], [-1.33, 7.4, 10.82], [6.59, 3.25, 10.87], [4.07, 5.61, 10.85], [-0.47, 5.26, 10.95], [1.73, 5.68, 11.05], [7.82, 1.37, 11.03], [2.05, 3.47, 11.12], [0.84, 7.84, 11.19], [0.85, 0.79, 11.21], [4.4, 3.39, 11.27], [3.92, 8.64, 12.58], [7.44, 4.46, 12.66], [-2.33, 6.71, 12.66], [3.78, 1.84, 12.82], [4.58, 6.48, 12.9], [1.53, 2.16, 12.9], [-0.73, 2.48, 12.98], [2.33, 6.25, 13.14], [1.73, 8.5, 13.14], [5.25, 4.33, 13.22], [7.84, 0.94, 14.53], [2.19, 3.52, 14.61], [-0.86, 5.12, 14.62], [0.99, 0.85, 14.69], [-1.73, 7.28, 14.77], [4.38, 2.96, 14.77], [0.47, 7.7, 14.85], [5.12, 7.38, 14.93], [5.64, 1.08, 14.93], [1.33, 5.54, 15.01], [5.38, 4.23, 16.32], [1.33, 2.3, 16.4], [8.17, 2.12, 16.4], [2.58, 6.62, 16.56], [4.58, 0.0, 16.64], [-1.53, 4.32, 16.64], [3.53, 2.02, 16.72], [-2.06, 6.52, 16.88], [4.78, 6.34, 16.89], [0.73, 4.41, 16.96], [4.78, 3.1, 18.27], [0.47, 7.56, 18.35], [0.99, 1.27, 18.36], [5.64, 0.94, 18.43], [7.84, 1.36, 18.51], [1.73, 5.68, 18.51], [5.12, 7.79, 18.6], [6.97, 3.52, 18.67], [3.92, 5.13, 18.68], [-1.73, 7.7, 18.76], [0.86, 4.32, 20.07], [4.39, 0.14, 20.14], [3.78, 2.4, 20.15], [6.84, 6.16, 20.3], [1.53, 2.16, 20.38], [4.59, 6.48, 20.39], [2.33, 6.8, 20.47], [8.44, 1.93, 20.62], [-1.33, 4.18, 20.63], [2.2, 0.01, 20.71], [1.72, 5.27, 22.02], [5.25, 7.84, 22.09], [5.25, 0.8, 22.11], [4.05, 5.18, 22.18], [4.39, 2.96, 22.26], [-1.72, 7.29, 22.26], [6.59, 3.39, 22.34], [2.06, 3.06, 22.41], [-0.48, 5.41, 22.42], [7.44, 1.22, 22.5], [-0.73, 8.56, 23.81], [4.39, 6.62, 23.89], [2.06, 6.44, 23.9], [-0.48, 2.3, 24.05], [-1.53, 4.32, 24.13], [4.58, 0.0, 24.13], [6.59, 6.34, 24.22], [4.05, 2.21, 24.37], [1.72, 2.02, 24.37], [6.84, 0.09, 24.45], [5.26, 4.39, 43.22], [1.8, 8.44, 43.04], [2.29, 6.31, 43.16], [-0.54, 2.73, 43.0], [4.57, 6.42, 42.85], [1.51, 2.12, 42.83], [3.67, 1.67, 42.96], [6.78, 6.68, 42.65], [7.35, 4.48, 42.68], [3.85, 8.63, 42.62], [4.39, 3.31, 41.51], [0.86, 0.82, 41.28], [0.86, 7.83, 41.22], [2.07, 3.42, 41.23], [1.71, 5.65, 41.12], [7.83, 1.38, 41.2], [-0.49, 5.27, 40.98], [4.03, 5.54, 40.93], [6.58, 3.25, 40.98], [-1.36, 7.39, 40.88], [6.85, 0.11, 39.56], [1.73, 2.02, 39.45], [4.06, 2.21, 39.49], [6.58, 6.34, 39.3], [7.64, 4.32, 39.22], [4.59, 0.01, 39.22], [-0.47, 2.31, 39.16], [2.06, 6.44, 38.99], [4.38, 6.63, 38.99], [-0.74, 8.58, 38.9], [7.44, 1.23, 37.61], [-0.48, 5.41, 37.53], [2.06, 3.05, 37.51], [6.6, 3.4, 37.45], [4.39, 2.97, 37.37], [-1.72, 7.3, 37.36], [4.05, 5.2, 37.28], [5.24, 0.8, 37.22], [5.25, 7.84, 37.2], [1.72, 5.27, 37.12], [2.2, 0.01, 35.77], [-1.34, 4.18, 35.69], [8.41, 1.92, 35.68], [2.32, 6.8, 35.54], [1.53, 2.16, 35.45], [4.58, 6.49, 35.45], [6.84, 6.18, 35.36], [3.81, 2.42, 35.22], [4.39, 0.15, 35.21], [0.86, 4.32, 35.13], [-1.73, 7.7, 33.78], [3.91, 5.13, 33.7], [6.99, 3.53, 33.68], [5.12, 7.77, 33.62], [7.84, 1.36, 33.54], [1.72, 5.67, 33.54], [5.62, 0.94, 33.46], [0.99, 1.28, 33.39], [0.48, 7.57, 33.37], [4.78, 3.11, 33.29], [0.72, 4.41, 31.94], [4.78, 6.35, 31.87], [-2.05, 6.56, 31.85], [3.54, 2.03, 31.71], [4.58, 0.01, 31.62], [-1.53, 4.33, 31.62], [2.57, 6.62, 31.54], [8.16, 2.09, 31.39], [1.33, 2.3, 31.38], [5.39, 4.24, 31.3], [1.33, 5.54, 30.0], [5.63, 1.08, 29.92], [5.11, 7.38, 29.91], [0.47, 7.71, 29.84], [-1.72, 7.29, 29.75], [4.39, 2.97, 29.75], [1.0, 0.86, 29.67], [-0.86, 5.12, 29.6], [2.19, 3.51, 29.59], [7.83, 0.94, 29.51], [5.25, 4.33, 28.2], [1.72, 8.51, 28.12], [2.32, 6.25, 28.11], [-0.73, 2.48, 27.96], [4.58, 6.48, 27.88], [1.53, 2.16, 27.88], [3.78, 1.84, 27.8], [-2.33, 6.72, 27.64], [7.44, 4.46, 27.64], [3.91, 8.64, 27.56], [4.39, 3.38, 26.25], [0.86, 0.81, 26.17], [0.86, 7.84, 26.16], [2.06, 3.47, 26.08], [1.72, 5.68, 26.01], [7.83, 1.36, 26.0], [-0.48, 5.26, 25.93], [4.05, 5.58, 25.85], [6.59, 3.24, 25.84], [-1.33, 7.43, 25.76]], "relaxed_positions_A": [[1.74, 5.12, 7.22], [5.42, 8.01, 7.19], [5.15, 0.82, 7.18], [3.93, 5.14, 7.26], [4.38, 2.93, 7.43], [-1.75, 7.26, 7.44], [6.49, 3.27, 7.57], [2.05, 3.07, 7.51], [-0.43, 5.52, 7.39], [7.31, 1.18, 7.6], [-0.76, 8.55, 8.8], [4.39, 6.61, 8.8], [2.04, 6.4, 8.93], [-0.49, 2.27, 9.09], [-1.5, 4.28, 9.05], [1.5, 8.62, 9.12], [6.6, 6.33, 9.21], [4.02, 2.17, 9.45], [1.69, 2.01, 9.41], [6.79, 0.09, 9.46], [-1.33, 7.4, 10.82], [6.59, 3.25, 10.87], [4.07, 5.61, 10.85], [-0.47, 5.26, 10.95], [1.73, 5.68, 11.05], [7.82, 1.37, 11.03], [2.05, 3.47, 11.12], [0.84, 7.84, 11.19], [0.85, 0.79, 11.21], [4.4, 3.39, 11.27], [3.92, 8.64, 12.58], [7.44, 4.46, 12.66], [-2.33, 6.71, 12.66], [3.78, 1.84, 12.82], [4.58, 6.48, 12.9], [1.53, 2.16, 12.9], [-0.73, 2.48, 12.98], [2.33, 6.25, 13.14], [1.73, 8.5, 13.14], [5.25, 4.33, 13.22], [7.84, 0.94, 14.53], [2.19, 3.52, 14.61], [-0.86, 5.12, 14.62], [0.99, 0.85, 14.69], [-1.73, 7.28, 14.77], [4.38, 2.96, 14.77], [0.47, 7.7, 14.85], [5.12, 7.38, 14.93], [5.64, 1.08, 14.93], [1.33, 5.54, 15.01], [5.38, 4.23, 16.32], [1.33, 2.3, 16.4], [8.17, 2.12, 16.4], [2.58, 6.62, 16.56], [4.58, 0.0, 16.64], [-1.53, 4.32, 16.64], [3.53, 2.02, 16.72], [-2.06, 6.52, 16.88], [4.78, 6.34, 16.89], [0.73, 4.41, 16.96], [4.78, 3.1, 18.27], [0.47, 7.56, 18.35], [0.99, 1.27, 18.36], [5.64, 0.94, 18.43], [7.84, 1.36, 18.51], [1.73, 5.68, 18.51], [5.12, 7.79, 18.6], [6.97, 3.52, 18.67], [3.92, 5.13, 18.68], [-1.73, 7.7, 18.76], [0.86, 4.32, 20.06], [4.39, 0.14, 20.14], [3.78, 2.39, 20.15], [6.84, 6.16, 20.3], [1.53, 2.16, 20.38], [4.58, 6.48, 20.38], [2.33, 6.8, 20.46], [8.44, 1.93, 20.62], [-1.33, 4.18, 20.63], [2.2, 0.01, 20.7], [1.73, 5.26, 22.01], [5.25, 7.84, 22.09], [5.25, 0.8, 22.09], [4.05, 5.18, 22.17], [4.39, 2.96, 22.25], [-1.73, 7.28, 22.25], [6.58, 3.38, 22.34], [2.06, 3.06, 22.41], [-0.47, 5.41, 22.42], [7.44, 1.22, 22.49], [-0.73, 8.57, 23.79], [4.39, 6.62, 23.88], [2.06, 6.45, 23.88], [-0.47, 2.3, 24.03], [-1.53, 4.32, 24.12], [4.58, 0.0, 24.11], [6.58, 6.33, 24.19], [4.05, 2.2, 24.35], [1.72, 2.03, 24.37], [6.83, 0.08, 24.44], [5.26, 4.39, 43.36], [1.8, 8.43, 43.18], [2.29, 6.31, 43.3], [-0.53, 2.72, 43.14], [4.57, 6.42, 42.99], [1.51, 2.12, 42.97], [3.67, 1.67, 43.1], [6.78, 6.68, 42.79], [7.35, 4.48, 42.82], [3.85, 8.62, 42.76], [4.39, 3.3, 41.65], [0.86, 0.81, 41.42], [0.86, 7.83, 41.36], [2.07, 3.42, 41.37], [1.71, 5.65, 41.26], [7.83, 1.38, 41.35], [-0.49, 5.27, 41.12], [4.03, 5.54, 41.08], [6.58, 3.25, 41.12], [-1.36, 7.39, 41.02], [6.85, 0.11, 39.7], [1.74, 2.01, 39.59], [4.06, 2.21, 39.63], [6.58, 6.34, 39.44], [7.64, 4.32, 39.36], [4.59, 0.0, 39.36], [-0.47, 2.3, 39.3], [2.06, 6.43, 39.13], [4.38, 6.63, 39.13], [-0.74, 8.57, 39.04], [7.44, 1.23, 37.75], [-0.48, 5.41, 37.67], [2.06, 3.05, 37.65], [6.6, 3.39, 37.59], [4.39, 2.97, 37.51], [-1.72, 7.3, 37.51], [4.05, 5.2, 37.43], [5.24, 0.8, 37.36], [5.25, 7.84, 37.34], [1.73, 5.27, 37.26], [2.2, 0.01, 35.91], [-1.34, 4.18, 35.83], [8.41, 1.91, 35.82], [2.32, 6.8, 35.68], [1.53, 2.16, 35.59], [4.58, 6.49, 35.59], [6.84, 6.18, 35.51], [3.81, 2.41, 35.36], [4.4, 0.15, 35.35], [0.86, 4.31, 35.27], [-1.73, 7.7, 33.92], [3.91, 5.13, 33.84], [6.99, 3.53, 33.83], [5.12, 7.77, 33.76], [7.84, 1.36, 33.68], [1.72, 5.67, 33.68], [5.62, 0.93, 33.6], [0.99, 1.28, 33.53], [0.48, 7.56, 33.51], [4.78, 3.1, 33.43], [0.72, 4.41, 32.08], [4.78, 6.35, 32.01], [-2.05, 6.56, 31.99], [3.54, 2.03, 31.85], [4.59, 0.0, 31.76], [-1.53, 4.32, 31.76], [2.57, 6.62, 31.68], [8.17, 2.09, 31.53], [1.33, 2.3, 31.52], [5.39, 4.24, 31.44], [1.34, 5.54, 30.1], [5.62, 1.08, 30.01], [5.09, 7.37, 30.0], [0.48, 7.71, 29.93], [-1.73, 7.28, 29.85], [4.4, 2.98, 29.85], [1.0, 0.87, 29.76], [-0.86, 5.11, 29.7], [2.2, 3.51, 29.69], [7.83, 0.95, 29.6], [5.27, 4.33, 28.25], [1.7, 8.5, 28.18], [2.3, 6.23, 28.15], [-0.74, 2.47, 28.02], [4.58, 6.49, 27.93], [1.53, 2.17, 27.93], [3.79, 1.86, 27.85], [-2.31, 6.75, 27.71], [7.46, 4.47, 27.68], [3.89, 8.65, 27.62], [4.39, 3.38, 26.26], [0.86, 0.83, 26.18], [0.86, 7.87, 26.16], [2.06, 3.46, 26.09], [1.73, 5.69, 26.01], [7.83, 1.35, 26.02], [-0.48, 5.26, 25.92], [4.07, 5.6, 25.86], [6.61, 3.25, 25.85], [-1.34, 7.43, 25.76]], "largest_force_eV_per_A": 0.042}, "run_times": ["structure search with the learned potential PET-MAD and D3 (200 atoms): 923 s on 16 vCPUs (AMD EPYC).", "r²SCAN+rVV10 potentials and edges of a bulk crystal in our DFT code (40 atoms): 9 s on 16 vCPUs (AMD EPYC).", "HSE06 band edges of a bulk crystal in our DFT code (40 atoms): 12 s on 60 vCPUs (AMD EPYC).", "r²SCAN+rVV10 potentials and edges of a bulk crystal in our DFT code (40 atoms): 15 s on 16 vCPUs (AMD EPYC).", "HSE06 band edges of a bulk crystal in our DFT code (40 atoms): 206 s on 60 vCPUs (AMD EPYC).", "r²SCAN+rVV10 relaxation of a slab in our DFT code, 5 runs (100 to 200 atoms): 279 to 2,972 s each on 16 vCPUs (AMD EPYC).", "r²SCAN+rVV10 single point of a slab in our DFT code, 3 runs (200 atoms): 520 to 894 s each on 60 vCPUs (Intel Xeon).", "r²SCAN+rVV10 relaxation of a slab in our DFT code, 2 runs (100 atoms): 65 to 84 s each on 16 vCPUs (AMD EPYC).", "r²SCAN+rVV10 single point of a slab in our DFT code, 2 runs (100 atoms): 100 to 135 s each on 16 vCPUs (AMD EPYC).", "r²SCAN+rVV10 single point of a slab in our DFT code, 2 runs (100 atoms): 226 to 408 s each on 16 vCPUs (AMD EPYC)."]}